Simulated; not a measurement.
{"series": "Local modes of La_Al–O_i in α-Al₂O₃, by charge", "what_changes": "the charge", "about": "These values are gathered from the members' own records, and the series may have further members that aren't given here. A pair of members is compared in the methods that have both. The methods disagree on it if two put it in opposite orders, each by more than any stated margin, and it's otherwise too close to tell if one is within that margin. Signs are counted likewise. A percentage is null where the mean size is within the margin. Agreement between methods doesn't show that they're right.", "quantities": [{"quantity": "the harmonic wavenumber of the highest local vibrational mode of the defect's light atoms and their neighbours, in cm⁻¹", "methods_and_checks": ["Plane-wave PAW DFT in VASP, by finite displacements, in cells of 64 to 224 sites. Each method relaxes the defect itself, on one fixed lattice. A mode counts as local only outside the host's phonon bands, so a defect with none may still vibrate faster than one whose mode lies in a gap between them. Another method's value is for the mode that is highest in r²SCAN, though it may not be that method's own highest. It's r²SCAN's value times their ratio, which may be from a smaller cell or fewer k-points. A small v is a vacancy. For modes of heavier atoms, r²SCAN passed a check against 45 measured lines in semiconductors, with none in an oxide. It found no mode for one. Its harmonic values of the rest were 2.0% off on average and 9% at worst, and its changes between defects in one host were 8% off, with the right sign in 269 of the 270 that were over 3%. HSE06 was about 2% off, and PBEsol and RPBE 3 to 4% too low."], "members": [{"member": "0", "note": "In r²SCAN it lies 23% above the host's phonon bands. The light atom with the largest share is O (52%), which is nearest to O at 1.43 Å and Al at 1.73 Å.", "r²SCAN": 1077.0, "HSE06": 1154.0, "PBEsol": 1047.0, "RPBE": 1037.0}, {"member": "+1", "note": "In r²SCAN it lies 29% above the host's phonon bands. The light atom with the largest share is O (49%), which is nearest to O at 1.35 Å and Al at 1.77 Å.", "r²SCAN": 1133.0, "HSE06": 1303.0, "PBEsol": 1094.0, "RPBE": 1081.0}], "agreement": {"margin": 10.0, "all methods": {"on_each_member's_sign": {"agree": 2, "disagree": 0}, "on_each_pair's_order": {"agree": 1, "disagree": 0}}, "HSE06 against r²SCAN": {"on_each_member's_sign": {"agree": 2, "disagree": 0}, "on_each_pair's_order": {"agree": 1, "disagree": 0}, "mean_difference": 124.0, "mean_absolute_difference_as_percent_of_the_mean_size": 11.2, "mean_absolute_difference_in_changes_between_members_as_percent_of_their_mean_size": 166.1}, "PBEsol against r²SCAN": {"on_each_member's_sign": {"agree": 2, "disagree": 0}, "on_each_pair's_order": {"agree": 1, "disagree": 0}, "mean_difference": -34.5, "mean_absolute_difference_as_percent_of_the_mean_size": 3.1, "mean_absolute_difference_in_changes_between_members_as_percent_of_their_mean_size": 16.1}, "RPBE against r²SCAN": {"on_each_member's_sign": {"agree": 2, "disagree": 0}, "on_each_pair's_order": {"agree": 1, "disagree": 0}, "mean_difference": -46.0, "mean_absolute_difference_as_percent_of_the_mean_size": 4.2, "mean_absolute_difference_in_changes_between_members_as_percent_of_their_mean_size": 21.4}}}]}